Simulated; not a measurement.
{"property": "how strain changes a point defect's energies", "host": "wurtzite AlN", "formula": "AlN", "defect": "Mg on a site of Al paired with Y on a site of Al", "symbol": "Mg_Al–Y_Al", "method": "Plane-wave PAW DFT, in a supercell of 300 sites with one k-point at Γ, Gaussian smearing of 0.01 eV and no symmetry, at 0 K and without vibrations, dispersion or spin–orbit coupling. Each charge starts from its own lowest site, structure and spin, which a search of many sites, rebonded shapes and random moves had found in r²SCAN and HSE06, without strain and with an older build. HSE06 relaxed the atoms to 0.005 eV/Å without strain, and to 0.01 at each strain of the series. DD-r²SCAN, r²SCAN and HSEsol each moved the atoms again, without strain. Each method has its own lattice and elastic constants, and its cutoff's middle is 510 eV in HSE06, 570 eV in DD-r²SCAN, 570 eV in r²SCAN and 570 eV in HSEsol. DD-r²SCAN is a dielectric-dependent global hybrid on r²SCAN, whose 23.6% of exact exchange is the inverse of r²SCAN's optical permittivity. G₀W₀ gives only the slope of the host's gap, on r²SCAN's orbitals and lattice and among 6×6×2 k-points, and warned that its gap or screening isn't converged. Each relaxed cell was searched for lower electronic states, with an open shell's net spin held. A strained one starts from the unstrained structure and magnetic order, so another form may come lower under strain. Dipoles come from the stress less the perfect supercell's, averaged over the defect's own symmetry. Charged formation energies have Kumagai and Oba's correction, with r²SCAN's static permittivity and its slope in the strain. Their dipoles take the band edge's own slope, in place of the program's estimated offset.", "known_error": "Against measurements, and as a share of their mean size, HSE06 missed the volumes of 12 dopants in Si, Ge, GaAs and diamond by 20% on average, the pressure shifts of 16 levels in Si, Ge, GaAs and InP by 19%, and the traceless dipoles of 6 defects in Si and diamond by 26%, with every clear sign right. Most of those levels' shifts are largely the band's own. No other host was checked, and so no oxide or nitride.", "definitions": "Strain and stress are positive in tension. The conventional cell's a lies along x and its b in the plane of x and y, and tensors are listed as xx, yy, zz, yz, xz and xy. The elastic dipole is minus the formation energy's slope in the strain, with the atoms' chemical potentials fixed. The relaxation volume is that energy's slope in the pressure, where 1 Å³ is 6.24 meV/GPa. It's the crystal's change of volume at a fixed number of sites. An atom's listed neighbours are only its nearest, and may leave out bonds that are over about a tenth longer. A charged defect's values depend on where its electrons go, and have the Fermi level tied to the valence band's top unless they name the conduction band. Where a strain splits either edge, dipoles and slopes take its mean, while the series takes the highest valence state and the lowest conduction one. Under biaxial strain the crystal is a film on the named plane with a free face, and under uniaxial stress a bar along the named direction with free sides, both by linear elasticity. Slopes are for the printed orientation under each equivalent plane or direction. The series takes at each sign the one that lowers the energy most, as if the defect could turn. Each charge is oriented and turned by itself, so the difference of two charges' printed slopes needn't be a level's. The values hold only for the printed form and its copies under the host's symmetry. Any form on an unlike site or along an unlike bond (basal instead of along c, or the reverse) wasn't strained, though it can lie close in energy and have slopes of the other sign.", "notes": ["r²SCAN has no value for the charge +1, since a carrier spread over the supercell."], "host_crystal": {"space_group": "P6_3mc", "a_b_c_Å": {"HSE06": [3.105, 3.105, 4.968], "DD-r²SCAN": [3.094, 3.094, 4.951], "r²SCAN": [3.107, 3.107, 4.979], "HSEsol": [3.093, 3.093, 4.946]}, "volume_per_atom_Å3": {"HSE06": 10.37, "DD-r²SCAN": 10.26, "r²SCAN": 10.41, "HSEsol": 10.25}, "bulk_modulus_GPa": {"HSE06": 212, "DD-r²SCAN": 220, "r²SCAN": 210, "HSEsol": 217}, "elastic_constants_in_HSE06_GPa": {"C11": 406, "C12": 140, "C13": 110, "C33": 381, "C44": 123, "C66": 133}, "band_gap_eV": {"HSE06": 5.62, "DD-r²SCAN": 6.79, "r²SCAN": 4.91, "HSEsol": 5.69}, "gap_under_pressure_meV_per_GPa": {"HSE06": 43.7, "DD-r²SCAN": 43.8, "r²SCAN": 42.1, "HSEsol": 42.6, "G₀W₀": 47.5}, "dipole_to_add_per_unit_charge_for_the_conduction_band_in_HSE06_eV": [12.2, 12.2, 4.4, 0.0, 0.0, 0.0]}, "states": [{"charge": 1, "net_spin_μB": 2, "structure_in_HSE06": {"point_group_within_0.04_Å": "1", "in_words": "One Y has 4 N at 2.13 to 2.22 Å, 1 N at 2.82 Å, 2 Al at 3.05 Å and 1 Mg at 3.09 Å, and lies 0.22 Å from a site of Al, which in the perfect crystal has 4 neighbours at a mean 1.89 Å. One Mg has 4 N at 1.96 to 2.10 Å, and lies 0.27 Å from a site of Al, which in the perfect crystal has 4 neighbours at a mean 1.89 Å. The host's other largest moves are N by 0.47 Å. The largest moments, in μB, are 0.63 on N and 0.59 on N.", "nearest_atoms_Å": ["Mg 0.74 0.45 -1.28", "Y -0.74 -0.45 1.28", "N 0.73 2.37 -1.67", "N -0.95 -0.58 -1.53", "N 2.50 -0.64 -1.69", "N 1.12 0.59 0.79", "N -2.60 0.50 0.81", "N -0.84 -2.53 0.81", "N -0.82 -0.50 3.50", "Al -2.49 0.41 -1.07", "Al -0.88 -2.40 -1.06"]}, "Bader_charges_and_volumes_in_HSE06": "Y +2.00 e and 12.7 Å³; Mg +1.68 e and 4.9 Å³; the perfect host's Al +2.48 e and 3.7 Å³; the perfect host's N -2.48 e and 17.0 Å³", "elastic_dipole_eV": {"HSE06": [23.0, 22.4, 21.3, -0.4, 0.9, 1.7], "DD-r²SCAN": [24.0, 23.8, 21.8, -0.7, 1.0, 1.5], "HSEsol": [22.9, 21.9, 21.0, -0.5, 0.8, 1.8]}, "relaxation_volume_Å3": {"HSE06": 16.8, "DD-r²SCAN": 16.8, "HSEsol": 16.2}, "relaxation_volume_with_the_Fermi_level_at_the_conduction_band_Å3": {"HSE06": 23.8, "DD-r²SCAN": 23.8, "HSEsol": 23.0}, "slopes_of_the_formation_energy": {"meV_per_%_of_biaxial_strain": {"(0 0 1)": {"HSE06": -331, "DD-r²SCAN": -355, "HSEsol": -321}}, "meV_per_%_of_strain_under_uniaxial_stress": {"[1 0 0]": {"HSE06": -122, "DD-r²SCAN": -128, "HSEsol": -119}, "[1 1 0]": {"HSE06": -134, "DD-r²SCAN": -142, "HSEsol": -130}, "[0 1 0]": {"HSE06": -97, "DD-r²SCAN": -109, "HSEsol": -90}}}}, {"charge": 0, "net_spin_μB": 1, "structure_in_HSE06": {"point_group_within_0.04_Å": "m", "in_words": "One Y has 4 N at 2.14 to 2.22 Å, 1 N at 2.80 Å, 2 Al at 3.04 Å and 1 Mg at 3.07 Å, and lies 0.21 Å from a site of Al, which in the perfect crystal has 4 neighbours at a mean 1.89 Å. One Mg has 4 N at 1.98 to 2.12 Å, and lies 0.23 Å from a site of Al, which in the perfect crystal has 4 neighbours at a mean 1.89 Å. The host's other largest moves are N by 0.43 Å. The largest moments, in μB, are 0.61 on N.", "nearest_atoms_Å": ["Mg 0.77 0.44 -1.25", "Y -0.77 -0.44 1.25", "N 2.42 -0.57 -1.67", "N 0.72 2.38 -1.67", "N -0.96 -0.56 -1.54", "N 1.08 0.62 0.84", "N -2.61 0.53 0.79", "N -0.85 -2.53 0.79", "N -0.83 -0.48 3.48", "Al -2.49 0.43 -1.09", "Al -0.87 -2.37 -1.09"]}, "Bader_charges_and_volumes_in_HSE06": "Y +2.00 e and 12.7 Å³; Mg +1.68 e and 4.8 Å³", "elastic_dipole_eV": {"HSE06": [26.2, 25.6, 14.4, 0.4, 0.6, 0.5], "DD-r²SCAN": [27.2, 26.7, 15.1, 0.3, 0.6, 0.4], "r²SCAN": [26.2, 25.6, 14.3, 0.4, 0.7, 0.5], "HSEsol": [26.0, 25.4, 14.1, 0.3, 0.6, 0.5]}, "relaxation_volume_Å3": {"HSE06": 16.3, "DD-r²SCAN": 16.4, "r²SCAN": 16.5, "HSEsol": 15.8}, "slopes_of_the_formation_energy": {"meV_per_%_of_biaxial_strain": {"(0 0 1)": {"HSE06": -435, "DD-r²SCAN": -454, "r²SCAN": -440, "HSEsol": -429}}, "meV_per_%_of_strain_under_uniaxial_stress": {"[1 0 0], [1 1 0]": {"HSE06": -158, "DD-r²SCAN": -165, "r²SCAN": -161, "HSEsol": -155}, "[0 1 0]": {"HSE06": -147, "DD-r²SCAN": -155, "r²SCAN": -149, "HSEsol": -143}}}}, {"charge": -1, "net_spin_μB": 0, "structure_in_HSE06": {"point_group_within_0.1_Å": "m", "in_words": "One Y has 4 N at 2.11 to 2.22 Å, and lies on a site of Al, which in the perfect crystal has 4 neighbours at a mean 1.89 Å. One Mg has 4 N at 2.00 to 2.06 Å, and lies on a site of Al, which in the perfect crystal has 4 neighbours at a mean 1.89 Å. The host's other largest moves are N by 0.32 Å and N by 0.32 Å.", "nearest_atoms_Å": ["Mg 0.81 0.47 -1.22", "Y -0.81 -0.47 1.22", "N 2.44 -0.55 -1.78", "N 0.75 2.39 -1.78", "N 0.98 0.56 0.80", "N -0.93 -0.54 -1.66", "N -2.62 0.59 0.66", "N -0.80 -2.56 0.66", "N -0.81 -0.47 3.44"]}, "Bader_charges_and_volumes_in_HSE06": "Y +1.98 e and 12.6 Å³; Mg +1.68 e and 4.8 Å³", "elastic_dipole_eV": {"HSE06": [29.9, 30.5, 10.6, 0.6, 1.1, -0.5], "DD-r²SCAN": [31.1, 31.8, 11.1, 0.7, 1.1, -0.6], "r²SCAN": [29.6, 30.3, 10.5, 0.6, 1.1, -0.6], "HSEsol": [29.9, 30.6, 10.1, 0.6, 1.1, -0.6]}, "relaxation_volume_Å3": {"HSE06": 17.3, "DD-r²SCAN": 17.3, "r²SCAN": 17.3, "HSEsol": 16.7}, "relaxation_volume_with_the_Fermi_level_at_the_conduction_band_Å3": {"HSE06": 10.3, "DD-r²SCAN": 10.3, "r²SCAN": 10.6, "HSEsol": 9.9}, "slopes_of_the_formation_energy": {"meV_per_%_of_biaxial_strain": {"(0 0 1)": {"HSE06": -542, "DD-r²SCAN": -566, "r²SCAN": -541, "HSEsol": -544}}, "meV_per_%_of_strain_under_uniaxial_stress": {"[1 0 0], [1 1 0]": {"HSE06": -188, "DD-r²SCAN": -197, "r²SCAN": -189, "HSEsol": -187}, "[0 1 0]": {"HSE06": -201, "DD-r²SCAN": -210, "r²SCAN": -201, "HSEsol": -200}}}}], "levels": [{"transition": "(+1/0)", "above_the_valence_band_eV": {"HSE06": 0.09, "DD-r²SCAN": 0.58, "HSEsol": 0.06}, "growth_of_its_distance_from_the_valence_band_meV_per_GPa": {"HSE06": -3, "DD-r²SCAN": -3, "HSEsol": -3}, "growth_of_its_distance_from_the_conduction_band_meV_per_GPa": {"HSE06": 46, "DD-r²SCAN": 47, "HSEsol": 45}}, {"transition": "(0/-1)", "above_the_valence_band_eV": {"HSE06": 0.96, "DD-r²SCAN": 1.5, "r²SCAN": 0.56, "HSEsol": 0.93}, "growth_of_its_distance_from_the_valence_band_meV_per_GPa": {"HSE06": 6, "DD-r²SCAN": 6, "r²SCAN": 5, "HSEsol": 6}, "growth_of_its_distance_from_the_conduction_band_meV_per_GPa": {"HSE06": 38, "DD-r²SCAN": 38, "r²SCAN": 37, "HSEsol": 37}}], "agreement_of_the_methods": "Each of the defect's volumes and slopes has 3 to 4 methods. Of the 18 that aren't close to zero, they agree on every sign, and their range is a median 5% of the largest size. They agree on the order of the charges' volumes.", "series_in_HSE06": {"hydrostatic_pressure": {"volume_change_%": [-1.5, 0.0, 1.5], "pressure_GPa": [3.27, 0.0, -3.08], "band_gap_eV": [5.761, 5.623, 5.485], "charge_+1": {"change_in_formation_energy_meV": [334, 0, -329], "the_same_at_the_conduction_band_meV": [473, 0, -467], "mean_distance_from_Y_to_its_4_nearest_N_Å": [2.164, 2.172, 2.181], "mean_distance_from_Mg_to_its_4_nearest_N_Å": [2.028, 2.04, 2.052]}, "charge_0": {"change_in_formation_energy_meV": [327, 0, -321], "mean_distance_from_Y_to_its_4_nearest_N_Å": [2.16, 2.169, 2.177], "mean_distance_from_Mg_to_its_4_nearest_N_Å": [2.014, 2.026, 2.038]}, "charge_-1": {"change_in_formation_energy_meV": [344, 0, -340], "mean_distance_from_Y_to_its_4_nearest_N_Å": [2.156, 2.164, 2.173], "mean_distance_from_Mg_to_its_4_nearest_N_Å": [2.012, 2.024, 2.036]}, "(+1/0)_above_the_valence_band_eV": [0.086, 0.093, 0.101], "(0/-1)_above_the_valence_band_eV": [0.978, 0.96, 0.941]}, "biaxial_strain_on_(0 0 1)": {"strain_%": [-2.0, -1.0, 0.0, 1.0, 2.0], "stress_GPa": [-10.51, -5.05, 0.0, 4.65, 8.92], "volume_change_per_unit_strain": 1.42, "band_gap_eV": [6.014, 5.84, 5.623, 5.405, 5.189], "rise_of_the_valence_top_beyond_its_mean_slope_meV": [28, -2, 0, -4, -15], "charge_+1": {"change_in_formation_energy_meV": [637, 316, 0, -345, -716], "the_same_at_the_conduction_band_meV": [1028, 533, 0, -563, -1150], "mean_distance_from_Y_to_its_4_nearest_N_Å": [2.148, 2.16, 2.172, 2.185, 2.198], "mean_distance_from_Mg_to_its_4_nearest_N_Å": [2.006, 2.023, 2.04, 2.058, 2.076]}, "charge_0": {"change_in_formation_energy_meV": [842, 428, 0, -442, -898], "mean_distance_from_Y_to_its_4_nearest_N_Å": [2.145, 2.157, 2.169, 2.182, 2.196], "mean_distance_from_Mg_to_its_4_nearest_N_Å": [1.995, 2.01, 2.026, 2.043, 2.062]}, "charge_-1": {"change_in_formation_energy_meV": [1034, 540, 0, -542, -1080], "mean_distance_from_Y_to_its_4_nearest_N_Å": [2.142, 2.152, 2.164, 2.176, 2.188], "mean_distance_from_Mg_to_its_4_nearest_N_Å": [1.995, 2.009, 2.024, 2.04, 2.057]}, "(+1/0)_above_the_valence_band_eV": [0.298, 0.206, 0.093, -0.004, -0.088], "notes": ["At +1% and +2%, (+1/0) lies in the valence band, so the charge +1 isn't stable in the gap there, though the supercell holds it."], "(0/-1)_above_the_valence_band_eV": [1.153, 1.072, 0.96, 0.859, 0.777]}, "uniaxial_stress_along_[1 0 0]_unless_another_is_named": {"strain_%": [-1.0, 0.0, 1.0], "stress_GPa": [-3.53, 0.0, 3.35], "volume_change_per_unit_strain": 0.51, "band_gap_eV": [5.698, 5.623, 5.544], "charge_+1": {"direction": ["[0 1 0]", null, "[1 1 0]"], "change_in_formation_energy_meV": [85, 0, -142], "the_same_at_the_conduction_band_meV": [161, 0, -221], "mean_distance_from_Y_to_its_4_nearest_N_Å": [2.168, 2.172, 2.177], "mean_distance_from_Mg_to_its_4_nearest_N_Å": [2.032, 2.04, 2.046]}, "charge_0": {"direction": ["[0 1 0]", null, "[1 0 0]"], "change_in_formation_energy_meV": [143, 0, -165], "mean_distance_from_Y_to_its_4_nearest_N_Å": [2.165, 2.169, 2.173], "mean_distance_from_Mg_to_its_4_nearest_N_Å": [2.019, 2.026, 2.031]}, "charge_-1": {"direction": ["[1 0 0]", null, "[0 1 0]"], "change_in_formation_energy_meV": [184, 0, -204], "mean_distance_from_Y_to_its_4_nearest_N_Å": [2.16, 2.164, 2.168], "mean_distance_from_Mg_to_its_4_nearest_N_Å": [2.019, 2.024, 2.031]}, "(+1/0)_above_the_valence_band_eV": [0.151, 0.093, 0.071], "(0/-1)_above_the_valence_band_eV": [1.001, 0.96, 0.92]}}, "run_times": ["HSE06 relaxation and search for lower states of the perfect supercell, in the DFT code (300 atoms): 30 s on one H100.", "HSE06 relaxation and search for lower states, in the DFT code, 3 runs (300 atoms): 33 to 46 s each on one H100.", "HSE06 relaxations and searches for lower states under strain of the perfect supercell, in the DFT code, 5 runs (300 atoms): 50 to 97 s each on one H200.", "HSE06 relaxations and searches for lower states under strain, in the DFT code, 3 runs (300 atoms): 204 to 254 s each on one H100.", "DD-r²SCAN relaxation and search for lower states of the perfect supercell, in the DFT code (300 atoms): 43 s on one H200.", "DD-r²SCAN relaxation and search for lower states, in the DFT code, 3 runs (300 atoms): 51 to 67 s each on one H100.", "r²SCAN relaxation and search for lower states of the perfect supercell, in the DFT code (300 atoms): 66 s on 16 vCPUs (AMD EPYC).", "r²SCAN relaxation and search for lower states, in the DFT code, 3 runs (300 atoms): 215 to 511 s each on 16 vCPUs (AMD EPYC 9755, Intel Xeon 6975P-C, Intel Xeon Platinum 8488C).", "HSEsol relaxation and search for lower states of the perfect supercell, in the DFT code (300 atoms): 36 s on one H200.", "HSEsol relaxation and search for lower states, in the DFT code, 3 runs (300 atoms): 54 to 81 s each on one H100."]}